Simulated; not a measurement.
{"material": "amorphous Ge₃₉Ga₁₃Se₄₈", "family": "chalcogenide glasses", "design": {"Ge": 39, "As": 0, "Sb": 0, "Si": 0, "Ga": 13, "chalcogens": {"Se": 100}}, "nominal_atomic_percent": {"Ge": 39, "Ga": 13, "Se": 48.0}, "method": "One small cell of this glass, which a learned potential quenched from the melt. r²SCAN-D3 in the DFT code relaxed the atoms without spin, in a cell whose volume the potential had set, and HSE06 was run on the result. A gap lies between a cell's highest filled and lowest empty levels at Γ. The gap without tail states leaves about four orbitals per hundred atoms out of each band. The formation energy is from the elements' crystals, with no correction. The quench is many orders of magnitude faster than any real melt's, and the glass has no hydrogen or pores, so a deposited film may be denser or lighter. This composition may crystallise or unmix when it is really melted. In tests r²SCAN-D3 lowered the potential's resting cells by 20 to 75 meV/atom, so the potential's structures are approximate.", "check_against_measurements": "None of these values has been checked against measurements.", "atoms_in_the_cell": {"Ga": 10, "Ge": 30, "Se": 37}, "shows_crystalline_order": false, "formation_energy_ev_per_atom": -0.226, "r2scan_gap_ev": 0.522, "r2scan_gap_without_tail_states_ev": 1.49, "hse06_gap_ev": 0.839, "hse06_gap_without_tail_states_ev": 1.857, "relaxation": {"converged": true, "steps": 15, "energy_change_ev": -2.919, "largest_force_left_ev_per_angstrom": 0.054}, "structure_from_the_learned_potential": {"cubic_cell_side_angstrom": 12.682, "positions_angstrom": {"Ga": [[2.315, 0.964, 12.352], [6.472, 7.847, 3.093], [2.982, 3.424, 3.293], [8.565, 2.451, 2.713], [4.684, 10.93, 1.698], [12.122, 3.898, 11.787], [8.781, 2.306, 5.783], [8.042, 0.496, 9.078], [3.475, 9.637, 8.761], [10.389, 7.48, 3.058]], "Ge": [[5.529, 8.487, 11.872], [8.779, 4.529, 9.041], [6.414, 10.798, 11.252], [0.064, 10.782, 2.723], [1.226, 9.692, 12.021], [11.779, 7.035, 1.012], [5.88, 9.265, 5.029], [1.218, 9.91, 7.546], [4.757, 11.619, 9.57], [10.245, 9.479, 9.566], [2.288, 5.194, 0.334], [5.42, 4.447, 5.298], [9.343, 5.793, 4.567], [1.264, 6.731, 3.833], [6.787, 6.017, 9.613], [11.323, 0.567, 0.901], [11.189, 7.39, 11.177], [8.804, 11.061, 1.932], [1.49, 4.536, 6.686], [3.858, 5.699, 6.827], [4.361, 8.246, 6.811], [9.776, 6.078, 7.052], [11.206, 12.365, 6.599], [9.728, 11.329, 4.541], [5.445, 2.471, 8.699], [8.977, 8.427, 7.621], [0.602, 1.215, 6.166], [2.422, 11.046, 4.351], [6.992, 5.532, 3.742], [0.556, 6.99, 9.576]], "Se": [[1.154, 8.201, 1.476], [0.905, 3.39, 4.558], [4.602, 2.335, 4.625], [3.444, 5.812, 3.149], [7.043, 4.1, 1.888], [7.734, 0.792, 4.285], [9.273, 1.62, 0.59], [12.272, 6.185, 7.307], [12.18, 0.56, 3.102], [4.696, 8.495, 1.496], [12.589, 4.704, 1.361], [6.779, 8.241, 8.67], [2.427, 11.479, 0.807], [11.064, 10.817, 0.653], [3.245, 8.345, 10.879], [8.479, 8.585, 1.832], [2.382, 8.668, 5.207], [4.543, 5.121, 9.116], [8.05, 10.023, 5.932], [6.081, 12.606, 7.754], [11.892, 11.149, 8.732], [6.591, 6.36, 11.95], [3.421, 0.804, 10.187], [11.399, 9.347, 4.397], [7.352, 2.5, 10.316], [3.266, 2.884, 0.897], [9.912, 1.412, 7.729], [7.11, 3.644, 6.888], [1.087, 2.61, 8.06], [1.327, 4.755, 10.522], [4.965, 11.378, 4.109], [10.24, 3.525, 4.21], [2.292, 12.039, 6.636], [8.727, 11.313, 10.525], [10.077, 5.132, 11.24], [12.588, 1.432, 11.702], [6.297, 12.195, 0.51]]}}, "structure_relaxed_by_dft": {"cubic_cell_side_angstrom": 12.682, "positions_angstrom": {"Ga": [[2.392, 0.995, 12.515], [6.625, 7.976, 3.077], [2.803, 3.655, 3.391], [8.565, 2.508, 2.67], [4.677, 11.036, 1.808], [12.269, 3.701, 11.729], [8.47, 2.155, 5.72], [7.744, 0.32, 8.944], [3.127, 9.655, 8.827], [10.525, 7.387, 3.093]], "Ge": [[5.544, 8.595, 11.867], [8.929, 4.231, 9.044], [6.232, 10.956, 11.295], [0.528, 10.983, 2.474], [1.236, 9.054, 11.058], [11.701, 6.864, 0.917], [5.988, 9.305, 5.079], [0.883, 9.748, 7.436], [4.475, 11.616, 9.614], [10.211, 9.596, 9.609], [2.368, 5.372, 0.336], [5.376, 4.564, 5.332], [9.45, 5.735, 4.674], [1.444, 6.957, 3.517], [7.017, 5.983, 9.607], [11.394, 0.573, 0.901], [10.455, 6.938, 11.352], [9.082, 11.147, 2.187], [1.493, 4.775, 6.947], [4.006, 5.87, 7.027], [4.508, 8.456, 6.998], [9.886, 6.126, 7.164], [11.291, 12.382, 6.5], [10.197, 10.843, 4.607], [5.207, 2.433, 8.548], [9.056, 8.524, 7.569], [0.676, 1.214, 5.887], [2.408, 10.977, 4.534], [7.065, 5.652, 3.806], [0.05, 6.896, 10.153]], "Se": [[1.105, 8.109, 0.77], [0.786, 4.571, 4.637], [4.249, 2.514, 4.863], [3.587, 5.871, 2.886], [7.176, 4.286, 1.902], [7.647, 0.767, 4.044], [9.374, 1.662, 0.574], [12.515, 6.626, 7.58], [12.633, 0.787, 2.879], [4.779, 8.618, 1.507], [0.053, 4.605, 1.29], [6.826, 8.178, 8.567], [2.486, 11.437, 0.765], [11.093, 10.893, 0.617], [3.537, 7.936, 10.652], [8.668, 8.641, 1.953], [2.578, 8.617, 5.224], [4.742, 5.049, 9.21], [8.126, 10.271, 6.035], [5.804, 12.283, 7.725], [11.807, 11.309, 8.675], [6.85, 6.631, 11.928], [3.294, 0.93, 10.261], [11.537, 8.855, 4.761], [7.058, 2.215, 10.235], [3.24, 2.872, 1.055], [9.638, 1.176, 7.608], [6.986, 3.645, 6.902], [0.859, 2.663, 7.897], [1.286, 4.813, 10.433], [4.884, 11.405, 4.226], [10.131, 3.4, 4.39], [2.099, 11.974, 6.774], [8.544, 11.351, 10.555], [10.012, 4.497, 11.425], [0.021, 1.28, 11.646], [6.306, 12.231, 0.61]]}}, "run_times": ["a learned potential's quench at 0.5 K/ps in LAMMPS, 4 melts to a run, 4 runs (400 atoms): 7,775 to 9,912 s each on 4 vCPUs (AMD EPYC).", "a learned potential's quench of 6 small cells in LAMMPS (79 atoms): 303 s on 4 vCPUs (AMD EPYC).", "r²SCAN-D3 relaxation, 6 runs (77 to 79 atoms): 71 to 332 s each on 16 vCPUs (AMD EPYC, Intel Xeon).", "r²SCAN-D3 single point, 6 runs (77 to 79 atoms): 13 to 18 s each on 16 vCPUs (AMD EPYC, Intel Xeon).", "HSE06 single point, 6 runs (77 to 79 atoms): 31 to 58 s each on 16 vCPUs (AMD EPYC, Intel Xeon)."]}